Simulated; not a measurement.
{"molecule": "W(SiMe3)Cl5", "what": "How pentachloro(trimethylsilyl)tungsten ionises, takes up an electron and breaks into ions, in the gas", "formula": "C3H9Cl5SiW", "ligands": {"SiMe3": "trimethylsilyl"}, "about": "Each species is calculated as one molecule in vacuum, in its lowest form found. Molecules are chosen to fill series, and some have never been made.", "method": {"program": "PySCF 2.15.1, with density fitting. Our own code converges most of its orbitals, by direct minimisation, moves the atoms, and does some of its sums in a faster order.", "structures": "Relaxed in ωB97X-D3(BJ) and def2-TZVP (def2-SVP on C and H past 12 atoms), with core potentials beyond Kr, and with diffuse s and p functions for an anion. Differences of its forces gave the harmonic vibrations. Hirshfeld's charges and spins rest on spherical, spin-restricted Hartree–Fock atoms in their ground configurations, with fractional fillings.", "search": "A neutral's shapes, conformers and spins were searched with the learned potential OrbMol-v2, and then with DFT. Each ion was relaxed in its likely spins, first in def2-SVP, from the neutral's structure, from forms that the potential proposed and, with up to 8 atoms, from stretched and bent ones. It's the lowest form that any start reached, even if its bonds changed. Other isomers weren't searched for, and may lie lower."}, "no_result": "No intact minimum of W(SiMe3)Cl5 was found: in ωB97X-D3(BJ) it relaxed to a form with a new Si–Cl contact (2.27 Å).", "run_times": ["ωB97X-D3(BJ) relaxations of a neutral species, in PySCF (19 atoms): 600 s on 16 vCPUs (AMD EPYC).", "ωB97X-D3(BJ) relaxations of a neutral species, with its vibrations, and its single points in four functionals and with spin–orbit coupling, and its ions at that structure, its Hartree–Fock orbitals and its dipole in small fields, in PySCF (6 atoms): 1,777 s on 8 vCPUs (AMD EPYC).", "search over the ions' shapes, conformers and spins, with the learned potential OrbMol-v2, 3 runs (6 to 18 atoms): 30 to 109 s each on 4 vCPUs (AMD EPYC).", "ωB97X-D3(BJ) relaxations of a cation, with its vibrations, and its single points in four functionals and with spin–orbit coupling, in PySCF (6 atoms): 1,019 s on 8 vCPUs (AMD EPYC).", "ωB97X-D3(BJ) relaxations of an anion, with its vibrations, and its single points in four functionals and with spin–orbit coupling, in PySCF (6 atoms): 2,728 s on 8 vCPUs (AMD EPYC).", "ωB97X-D3(BJ) relaxations of a neutral species, with its vibrations, and its single points in four functionals and with spin–orbit coupling, and its ions at that structure, its Hartree–Fock orbitals and its dipole in small fields, in PySCF, 2 runs (1 to 13 atoms): 20 to 498 s each on 4 vCPUs (AMD EPYC).", "ωB97X-D3(BJ) relaxations of a cation, with its vibrations, and its single points in four functionals and with spin–orbit coupling, in PySCF, 2 runs (1 to 13 atoms): 14 to 216 s each on 4 vCPUs (AMD EPYC).", "ωB97X-D3(BJ) relaxations of an anion, with its vibrations, and its single points in four functionals and with spin–orbit coupling, in PySCF, 2 runs (1 to 13 atoms): 13 to 260 s each on 4 vCPUs (AMD EPYC).", "search over shapes, conformers and spins, with the learned potential OrbMol-v2 (18 atoms): 50 s on 4 vCPUs (AMD EPYC).", "ωB97X-D3(BJ) relaxations of a neutral species, with its vibrations, and its single points in four functionals and with spin–orbit coupling, and its ions at that structure, its Hartree–Fock orbitals and its dipole in small fields, in PySCF (18 atoms): 3,330 s on 16 vCPUs (AMD EPYC).", "ωB97X-D3(BJ) relaxations of a cation, with its vibrations, and its single points in four functionals and with spin–orbit coupling, in PySCF (18 atoms): 2,426 s on 16 vCPUs (Intel Xeon).", "ωB97X-D3(BJ) relaxations of an anion, with its vibrations, and its single points in four functionals and with spin–orbit coupling, in PySCF (18 atoms): 3,377 s on 16 vCPUs (AMD EPYC)."]}